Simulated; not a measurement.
{"property": "binding of a point defect to a dislocation", "host": "Ir", "host_structure": "fcc", "dislocation": "1/2⟨110⟩ 60° dislocation", "burgers_vector": "1/2⟨110⟩, 2.71 Å long", "line": "⟨110⟩", "glide_plane": "{111}", "defect": "Ag in place of Ir", "series": ["Substitutes for Ir, and its vacancy, at the 1/2⟨110⟩ 60° dislocation in Ir, by defect", "Ag in place of Ir at the dislocations of Ir, by dislocation", "Substitutional Ag at the 1/2⟨110⟩ 60° dislocation in fcc elements, by host"], "definition": "The defect's energy in the perfect crystal less that at its best place found at the core, each over the same cell without it, so that a positive value means attraction. The defect is defined by the atoms added and removed, and may take any shape.", "cell": "A periodic cell of 630 atoms, 8.1 Å long along the line, has two straight dislocations of opposite sign. Each lies 24 Å from the nearest other, and the cell was strained to cancel its mean normal stresses across the line, which leaves shear stresses of up to 2.5 GPa. Like dislocations repeat every 41 Å on a glide plane, which makes a split or spread core narrower than a lone one. One dislocation takes the defect.", "method": "Plane-wave PAW DFT in our DFT code, at 0 K, with no vibrations or spin–orbit coupling. Every run has a cutoff of 330 eV (the middle of its fade, and below the program's default for many elements), with our DFT code's larger frozen core for Ir, and Gaussian smearing of 0.25 eV. PBEsol relaxed the structures, at its own lattice. The values in r²SCAN and RPBE are single points on those, scaled to each one's own volume. Each supercell's energy follows our DFT code's search for lower electronic states, magnetic ones included. The reference is a perfect supercell of 243 atoms with the same length along the line. Forces are under 0.02 eV/Å, with the atoms over 11 Å across the line from the defect held, on a 1×1×2 k-mesh that is shifted by a quarter step. Half-shifted meshes of 2×2×8 and 3×3×8 in the two cells, run from the same moments with no new search, change PBEsol's binding by +0.02 eV, which is added to each method's value. They also decide between places within 0.08 eV.", "search": "At the core the learned potential PET-MAD made 42 relaxations, from unlike sites and from random leaps. DFT relaxed 5 structures: the lowest of those and some sites picked for their strain or bonding. The perfect crystal was searched likewise, with 1 in DFT.", "known_errors": "This kind of calculation narrowly missed its check against measurements. r²SCAN gave 9 of 13 bindings within a factor of 1.5 (median error 18%), while H in Al, N in Fe, O in Ta and Ag in Al were 36 to 70% too weak. Differences between like cases had 13 of 16 signs right, but a median error of 53%, where 50% was allowed. That covers only the hosts Al, Fe, Ni, Cu, Ag, Ta and W. In a test with embedded-atom potentials, this cell bound a vacancy 15% more strongly in Al and 26% more strongly in Cu than a cell over twice as wide. In 5 DFT repeats, a line at least half as long again changed the binding by 0.015 eV (3%) on average. In 11 random cases, a search twice as wide and from another seed changed none by over 0.03 eV (3%). On nine bindings in Al, Cu, Mo and W, eight of them in smaller cells, r²SCAN in VASP differed by 0.012 eV (2%) on average, and by at most 0.035 eV (9%). On 27 in Al, Nb and Ta it differed by 0.029 eV (4%) on average, and most for Fe, whose moments differed too: by 0.12 eV (14%) in Ta, and by 0.23 eV in Nb, where our DFT code found no binding. In 58 tests of r²SCAN, PBEsol and RPBE on small cells, these settings gave forces within 0.5% of those at 600 eV with the default cores.", "binding_energy_eV": {"PBEsol": 0.81, "r²SCAN": 0.87, "RPBE": 0.82}, "agreement": "All find attraction. They span 0.06 eV, or 7% of their mean size.", "by_place": {"about": "PBEsol's binding at each unlike place that it relaxed, on the relaxations' mesh, plus the finer meshes' change of the best place's binding. So the other rows can be 0.1 eV off.", "columns": ["x from the core's middle (Å)", "y", "the clean site's volume (% over the crystal's)", "nearest atoms", "binding (eV)"], "rows": [[-3.4, 1.3, 8.2, "13 Ir at 2.67–3.19 Å", 0.81], [4.2, 1.4, 5.4, "12 Ir at 2.70–3.17 Å", 0.71], [-3.5, -0.9, -2.1, "11 Ir at 2.60–2.84 Å", 0.22], [0.2, -12.1, -0.2, "12 Ir at 2.74–2.76 Å", 0.05, "between the dislocations"], [-2.8, -3.2, -3.2, "12 Ir at 2.63–2.82 Å", -0.09]]}, "structures_in_PBEsol": {"about": "Of the main states. Atoms are given in Å from the guest, with z along the line, and at the core y normal to {111}. The crystal's nearest neighbours are 2.71 Å apart. A Löwdin charge depends on its basis, and suits only a comparison of the two places.", "clean_core": {"atoms_unlike_the_crystal's_by_common_neighbour_analysis_in_2.71_ang_of_line": {"hcp": 7, "other": 3}}, "at_the_core": {"ang_from_the_core's_middle": 3.6, "side": "away from the extra half-plane (stretched)", "clean_site's_Voronoi_volume_percent_over_the_crystal's": 8.2, "nearest_atoms": "13 Ir at 2.67–3.19 Å", "ang_off_its_site": 0.03, "host_atoms_that_moved_over_0.3_bonds": 0, "Lowdin_charge_e": 0.48, "moment_added_to_the_cell_muB": 0.0, "atoms": ["Ag 0.00 0.00 0.00", "Ir -0.10 -2.34 1.27", "Ir -0.88 2.21 -1.27", "Ir 0.05 -0.02 -2.74", "Ir 0.03 0.01 2.74", "Ir -0.10 -2.34 -1.48", "Ir 1.72 2.18 0.15", "Ir -0.88 2.21 1.48", "Ir 2.66 -0.01 -1.35", "Ir -2.66 0.06 1.37", "Ir 2.66 -0.01 1.40", "Ir -2.67 0.05 -1.36", "Ir 2.12 -2.26 -0.12", "Ir -2.31 -2.20 -0.07", "Ir 1.63 2.13 -2.55", "Ir 1.64 2.14 2.83", "Ir -3.28 2.29 0.08", "Ir 2.11 -2.27 2.59"]}, "in_the_perfect_crystal": {"nearest_atoms": "12 Ir at 2.74–2.75 Å", "ang_off_its_site": 0.0, "host_atoms_that_moved_over_0.3_bonds": 0, "Lowdin_charge_e": 0.51, "moment_added_to_the_cell_muB": 0.0, "atoms": ["Ag 0.00 0.00 0.00", "Ir 0.00 0.00 2.74", "Ir 0.00 0.00 -2.74", "Ir -2.38 0.00 -1.37", "Ir -0.79 2.25 -1.37", "Ir 2.38 0.00 1.37", "Ir -0.79 2.24 1.37", "Ir -2.38 0.00 1.37", "Ir 0.79 -2.24 -1.37", "Ir 0.79 -2.25 1.37", "Ir 2.38 0.00 -1.37", "Ir 1.59 2.25 0.00", "Ir -1.59 -2.25 0.00", "Ir -1.56 -2.21 -2.70", "Ir 1.56 2.20 2.70", "Ir 1.56 2.21 -2.70", "Ir -1.56 -2.21 2.70", "Ir -3.12 2.21 0.00", "Ir 3.12 -2.21 0.00"]}}, "run_times": ["PBEsol relaxation of the host alone in the dipole's cell, with a search for lower electronic states, in our DFT code (630 atoms): 256 s on one H200.", "a search of a defect's sites and shapes, with the learned potential PET-MAD, 2 runs (243 to 630 atoms): 80 to 268 s each on 16 vCPUs (AMD EPYC, Intel Xeon).", "PBEsol relaxation of the defect in the dipole's cell, with a search for lower electronic states, in our DFT code, 4 runs (630 atoms): 221 to 228 s each on one H100.", "PBEsol relaxation of the defect in the dipole's cell, with a search for lower electronic states, in our DFT code (630 atoms): 226 s on one H200.", "PBEsol single point of the host alone in the dipole's cell, on a finer mesh, in our DFT code, 2 runs (630 atoms): 245 to 369 s each on one H200.", "PBEsol single point of the defect in the dipole's cell, on a finer mesh, in our DFT code, which lacked memory, which ended unfinished: 759 s on 32 vCPUs (AMD EPYC).", "PBEsol single point of the defect in the dipole's cell, on a finer mesh, in our DFT code (630 atoms): 482 s on one H100.", "r²SCAN single point of the defect in the dipole's cell, with a search for lower electronic states, in our DFT code (630 atoms): 300 s on one H100.", "r²SCAN single point of the host alone in the dipole's cell, with a search for lower electronic states, in our DFT code (630 atoms): 294 s on one H200.", "RPBE single point of the defect in the dipole's cell, with a search for lower electronic states, in our DFT code (630 atoms): 176 s on one H100.", "RPBE single point of the host alone in the dipole's cell, with a search for lower electronic states, in our DFT code (630 atoms): 198 s on one H200.", "PBEsol relaxation of the host alone in the perfect supercell, with a search for lower electronic states, in our DFT code (243 atoms): 751 s on 16 vCPUs (AMD EPYC).", "PBEsol relaxation of the defect in the perfect supercell, with a search for lower electronic states, in our DFT code (243 atoms): 825 s on 16 vCPUs (AMD EPYC).", "PBEsol single point of the host alone in the perfect supercell, on a finer mesh, in our DFT code (243 atoms): 41 s on one H200.", "PBEsol single point of the defect in the perfect supercell, on a finer mesh, in our DFT code (243 atoms): 56 s on one H200.", "r²SCAN single point of the defect in the perfect supercell, with a search for lower electronic states, in our DFT code (243 atoms): 1,019 s on 16 vCPUs (AMD EPYC).", "r²SCAN single point of the host alone in the perfect supercell, with a search for lower electronic states, in our DFT code (243 atoms): 1,219 s on 16 vCPUs (AMD EPYC).", "RPBE single point of the defect in the perfect supercell, with a search for lower electronic states, in our DFT code (243 atoms): 714 s on 16 vCPUs (AMD EPYC).", "RPBE single point of the host alone in the perfect supercell, with a search for lower electronic states, in our DFT code (243 atoms): 890 s on 16 vCPUs (AMD EPYC)."]}